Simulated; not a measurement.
{"material": "amorphous Ge₁₈S₅₇.₄Se₂₄.₆", "family": "chalcogenide glasses", "design": {"Ge": 18, "As": 0, "Sb": 0, "Si": 0, "Ga": 0, "chalcogens": {"S": 70, "Se": 30}}, "nominal_atomic_percent": {"Ge": 18, "S": 57.4, "Se": 24.6}, "method": "One small cell of this glass, which a learned potential quenched from the melt. r²SCAN-D3 in the DFT code relaxed the atoms without spin, in a cell whose volume the potential had set, and HSE06 was run on the result. A gap lies between a cell's highest filled and lowest empty levels at Γ. The gap without tail states leaves about four orbitals per hundred atoms out of each band. The formation energy is from the elements' crystals, with no correction. The quench is many orders of magnitude faster than any real melt's, and the glass has no hydrogen or pores, so a deposited film may be denser or lighter. This composition may crystallise or unmix when it is really melted. In tests r²SCAN-D3 lowered the potential's resting cells by 20 to 75 meV/atom, so the potential's structures are approximate.", "check_against_measurements": "None of these values has been checked against measurements.", "atoms_in_the_cell": {"Ge": 14, "S": 46, "Se": 20}, "shows_crystalline_order": false, "formation_energy_ev_per_atom": -0.104, "r2scan_gap_ev": 1.857, "r2scan_gap_without_tail_states_ev": 2.235, "hse06_gap_ev": 2.563, "hse06_gap_without_tail_states_ev": 2.945, "relaxation": {"converged": true, "steps": 25, "energy_change_ev": -4.28, "largest_force_left_ev_per_angstrom": 0.052}, "structure_from_the_learned_potential": {"cubic_cell_side_angstrom": 13.442, "positions_angstrom": {"Ge": [[11.242, 0.837, 8.767], [6.275, 0.238, 3.607], [12.188, 8.273, 11.695], [10.405, 1.239, 5.946], [6.409, 1.918, 0.657], [0.395, 10.464, 0.292], [0.703, 11.399, 5.821], [3.544, 6.044, 9.591], [0.909, 12.769, 8.416], [0.197, 6.253, 9.538], [3.709, 0.993, 2.611], [1.114, 13.242, 0.983], [5.985, 7.889, 11.336], [8.923, 8.644, 12.62]], "S": [[2.634, 3.993, 9.782], [4.738, 6.174, 2.425], [12.937, 0.073, 9.97], [10.914, 8.231, 0.082], [12.051, 3.096, 11.86], [0.74, 0.14, 6.335], [7.673, 1.552, 2.47], [2.386, 11.453, 0.548], [3.401, 11.314, 10.356], [8.53, 5.339, 6.351], [13.367, 2.737, 13.403], [12.579, 12.195, 0.981], [9.116, 10.491, 11.313], [4.558, 6.187, 11.556], [8.297, 2.008, 5.718], [7.281, 3.681, 12.999], [0.12, 5.088, 5.202], [7.126, 5.382, 4.837], [4.722, 1.584, 4.522], [4.252, 2.476, 1.027], [9.959, 4.583, 1.218], [5.711, 8.965, 9.368], [1.522, 0.764, 2.956], [7.918, 4.835, 1.13], [9.494, 11.903, 12.744], [1.709, 4.55, 4.042], [2.251, 8.33, 2.395], [2.558, 10.751, 4.732], [0.026, 10.096, 11.559], [0.633, 10.596, 7.911], [12.492, 10.873, 4.415], [10.255, 4.26, 3.25], [3.587, 6.243, 6.26], [11.125, 0.819, 3.872], [3.039, 6.682, 1.387], [11.077, 8.433, 9.723], [10.724, 1.552, 12.019], [11.674, 6.805, 8.615], [7.761, 12.254, 0.304], [1.253, 1.319, 12.764], [9.675, 1.535, 10.248], [8.063, 7.057, 11.324], [4.876, 12.571, 2.253], [11.691, 2.482, 7.303], [7.407, 12.404, 5.035], [0.118, 7.143, 5.292]], "Se": [[5.124, 5.975, 7.817], [5.532, 9.327, 13.175], [11.126, 9.678, 5.68], [4.064, 11.559, 6.112], [6.541, 0.139, 12.486], [11.936, 2.795, 3.286], [3.33, 4.164, 5.534], [6.051, 10.642, 5.177], [0.198, 8.432, 1.517], [13.355, 6.228, 11.865], [11.441, 7.54, 4.764], [1.969, 7.752, 9.101], [5.087, 8.071, 3.585], [10.394, 12.685, 7.244], [7.45, 8.828, 1.014], [0.713, 4.092, 8.719], [5.584, 11.082, 9.96], [8.096, 3.437, 7.393], [3.047, 13.242, 9.353], [7.126, 7.601, 4.592]]}}, "structure_relaxed_by_dft": {"cubic_cell_side_angstrom": 13.442, "positions_angstrom": {"Ge": [[11.181, 0.731, 9.194], [6.364, 0.319, 3.54], [12.323, 8.072, 11.401], [9.78, 1.162, 6.593], [6.515, 1.989, 0.607], [0.269, 10.62, 0.032], [1.023, 11.821, 5.978], [3.687, 5.124, 8.832], [1.084, 12.778, 8.752], [0.363, 5.635, 9.526], [3.82, 1.059, 2.523], [1.149, 13.37, 0.667], [6.042, 7.552, 10.334], [8.907, 8.574, 11.91]], "S": [[2.756, 3.485, 10.084], [4.243, 7.355, 2.884], [12.978, 13.421, 10.244], [10.696, 7.656, 12.881], [12.076, 3.355, 12.399], [1.071, 0.455, 6.835], [7.824, 1.489, 2.33], [2.298, 11.584, 13.425], [4.03, 11.322, 10.616], [9.185, 5.522, 6.51], [0.144, 2.959, 0.212], [12.593, 12.407, 0.816], [9.196, 10.633, 11.058], [5.322, 5.453, 10.336], [7.826, 2.315, 6.681], [7.562, 3.748, 13.101], [12.847, 5.394, 5.759], [8.096, 5.795, 4.811], [4.759, 1.581, 4.469], [4.403, 2.625, 1.034], [10.134, 4.692, 1.644], [5.187, 8.718, 8.608], [1.632, 0.719, 2.699], [8.135, 4.937, 1.231], [9.253, 11.779, 12.776], [0.423, 4.607, 4.102], [1.65, 9.41, 2.878], [2.857, 11.416, 4.82], [13.066, 10.167, 11.395], [0.882, 10.713, 7.926], [12.768, 11.554, 4.557], [10.387, 4.033, 3.577], [3.526, 5.025, 5.211], [10.135, 0.594, 4.448], [3.555, 9.134, 2.153], [11.703, 8.059, 9.243], [10.825, 1.637, 12.545], [11.696, 6.03, 8.892], [7.325, 12.041, 13.374], [1.433, 1.618, 12.689], [9.861, 1.698, 10.78], [8.255, 7.337, 10.176], [5.001, 12.612, 2.192], [11.45, 2.274, 7.569], [7.472, 12.664, 5.116], [13.233, 7.36, 5.769]], "Se": [[4.812, 4.404, 6.839], [5.413, 8.748, 12.301], [11.321, 10.288, 5.671], [4.261, 11.421, 6.609], [6.408, 0.321, 12.33], [11.549, 2.156, 3.798], [1.981, 3.393, 4.995], [6.185, 10.878, 5.476], [0.214, 8.663, 1.357], [0.48, 6.382, 11.792], [11.46, 8.24, 4.63], [2.086, 6.797, 8.354], [4.975, 7.736, 4.951], [9.807, 12.666, 7.981], [7.302, 8.365, 0.187], [0.764, 3.343, 9.157], [5.724, 10.75, 9.272], [8.156, 4.104, 7.898], [3.164, 13.208, 9.909], [7.307, 7.865, 4.746]]}}, "run_times": ["a learned potential's quench at 0.5 K/ps in LAMMPS, 4 melts to a run, 4 runs (399 to 401 atoms): 3,868 to 3,959 s each on 4 vCPUs (Intel Xeon).", "a learned potential's quench of 6 small cells in LAMMPS (80 atoms): 218 s on 4 vCPUs (AMD EPYC).", "r²SCAN-D3 relaxation, 6 runs (80 to 82 atoms): 127 to 462 s each on 16 vCPUs (AMD EPYC, Intel Xeon).", "r²SCAN-D3 single point, 6 runs (80 to 82 atoms): 7 to 13 s each on 16 vCPUs (AMD EPYC, Intel Xeon).", "HSE06 single point, 6 runs (80 to 82 atoms): 20 to 31 s each on 16 vCPUs (AMD EPYC)."]}